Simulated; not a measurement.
{"subject": "Segregation of W to the Σ13 (31-40)[0001] symmetric tilt boundary of Ru (hcp)", "series": ["Guests at the Σ13 (31-40)[0001] symmetric tilt boundary of Ru (hcp), in which the guest changes", "W at the grain boundaries of Ru (hcp), in which the boundary changes", "W at the Σ13 (31-40)[0001] symmetric tilt boundary of hcp metals, in which the host changes"], "method": "Plane-wave PAW r²SCAN, at a cutoff of 450 eV, with no spin–orbit coupling, zero-point energy or entropy. The periodic cell has 144 sites and one guest for every 0.83 nm² of the boundary, 8.5 Å from its images. Its size is fixed, and its second boundary, whose atoms are held, is 12.0 Å away. The learned potential PET-MAD proposed forms at the boundary from 26 starts. r²SCAN relaxed 7 of those forms, mostly the likeliest to be lowest. The perfect crystal, in a cell of 96 sites, was searched likewise. The starts had the guest both on sites and in holes, and an atom that it replaces goes to the perfect crystal. A guest beside a vacancy wasn't tried, and a large one may lie lower there. Relaxations ran to 0.015 eV/Å, looser than the program's default, on 5 k-points with a Gaussian smearing of 0.25 eV. Each energy is a single point on 30 k-points, at a smearing of 0.15 eV, with a search for lower electronic states, extrapolated to no smearing. In those the program solves a few k-points and interpolates to the rest, which isn't its default, and the search's trials take a coarser mesh. The other cells' meshes are about as dense. The other methods are such single points on r²SCAN's lowest structures, scaled to their own volume of Ru: PBEsol (360 eV, lengths × 0.9954) and RPBE (360 eV, lengths × 1.0116). Neighbours are an element's atoms up to 1.25 times as far as its nearest. A segregation energy is a form's energy less that of the guest's lowest form in the perfect crystal, so a negative one means that the boundary binds it. Whether the guest would dissolve or precipitate isn't tested.", "known_errors": "In our tests on 14 cases in metals, twice the area moved the lowest segregation energy by 0.04 eV on average (6% of the mean size, and at most 0.20 eV), and the change in the work of separation by 0.05 eV on average (5% of the mean size, and at most 0.39 eV). Harder searches on other potentials found a form over 0.05 eV lower, in the bulk or at the boundary, in none of 40 random cases, and on the faces in 1 of 40.", "lab_check": "This sort missed its lab check, of segregation energies in metals. Differences between guests' enthalpies in one metal were off by 0.43 eV, or 139% of their measured size. The median of three of our higher-energy boundaries stood for a polycrystal. Ours is the lowest site's energy at 0 K, while a measurement is made hot, and averages over many sites.", "clean_boundary": {"method": "r²SCAN", "crystal": "hcp", "sigma": 13, "disorientation_deg": 27.8, "work_of_separation_J_m2": 5.06, "roomiest_hole_radius_A": 1.99, "roomiest_hole_radius_in_the_bulk_A": 1.89, "repeat_in_coincidence_cells": 1, "found_by": "A search of 13,219 trials on interatomic potentials, ranked by the learned PET-MAD, varied the grains' slide, the boundary's number of atoms and its repeat, at the crystal's composition. r²SCAN relaxed the lowest candidates, and this is the lowest of those that ended soundly, or the simplest that ties with it."}, "in_the_perfect_crystal": [{"form": "in place of Ru", "r²SCAN": {"site_without_the_guest": {"neighbours": "12 Ru at a mean 2.67 Å", "Voronoi_volume_A3": 13.5}, "guest_to_neighbours_A": {"Ru": [2.65, 2.65, 2.65, 2.65, 2.65, 2.65, 2.72, 2.72, 2.72, 2.72, 2.72, 2.72]}, "guest_Voronoi_volume_A3": 13.7, "largest_move_of_the_host_A": 0.02, "guest_Bader_charge_e": 0.91}}], "at_the_boundary": [{"form": "in place of Ru, 0.7 Å from the plane", "such_places_per_nm2": 4.81, "r²SCAN": {"site_without_the_guest": {"neighbours": "11 Ru at a mean 2.66 Å", "Voronoi_volume_A3": 13.8}, "guest_to_neighbours_A": {"Ru": [2.6, 2.6, 2.61, 2.65, 2.67, 2.68, 2.7, 2.7, 2.74, 2.74, 2.74]}, "guest_Voronoi_volume_A3": 14.0, "largest_move_of_the_host_A": 0.07, "guest_Bader_charge_e": 0.88, "segregation_energy_eV": -0.34}}, {"form": "in place of Ru, 1.0 Å from the plane (the roomiest site)", "such_places_per_nm2": 4.81, "r²SCAN": {"site_without_the_guest": {"neighbours": "13 Ru at a mean 2.85 Å", "Voronoi_volume_A3": 15.9}, "guest_to_neighbours_A": {"Ru": [2.67, 2.73, 2.73, 2.74, 2.78, 2.78, 2.84, 2.86, 2.86, 2.98, 3.0, 3.06, 3.06]}, "guest_Voronoi_volume_A3": 16.0, "largest_move_of_the_host_A": 0.03, "guest_Bader_charge_e": 0.83, "segregation_energy_eV": -0.28}}, {"form": "in place of Ru, 2.2 Å from the plane", "such_places_per_nm2": 4.81, "r²SCAN": {"site_without_the_guest": {"neighbours": "12 Ru at a mean 2.73 Å", "Voronoi_volume_A3": 14.2}, "guest_to_neighbours_A": {"Ru": [2.62, 2.65, 2.65, 2.66, 2.67, 2.67, 2.68, 2.68, 2.81, 2.83, 2.84, 3.05]}, "guest_Voronoi_volume_A3": 14.3, "largest_move_of_the_host_A": 0.03, "guest_Bader_charge_e": 0.9, "segregation_energy_eV": -0.23}}, {"form": "in place of Ru, 2.5 Å from the plane", "such_places_per_nm2": 4.81, "r²SCAN": {"site_without_the_guest": {"neighbours": "11 Ru at a mean 2.68 Å", "Voronoi_volume_A3": 14.3}, "guest_to_neighbours_A": {"Ru": [2.58, 2.67, 2.67, 2.67, 2.69, 2.69, 2.69, 2.69, 2.78, 2.79, 2.82]}, "guest_Voronoi_volume_A3": 14.6, "largest_move_of_the_host_A": 0.04, "guest_Bader_charge_e": 0.91, "segregation_energy_eV": -0.21}}, {"form": "in place of Ru, 1.8 Å from the plane (the tightest site)", "such_places_per_nm2": 4.81, "r²SCAN": {"site_without_the_guest": {"neighbours": "11 Ru at a mean 2.64 Å", "Voronoi_volume_A3": 13.3}, "guest_to_neighbours_A": {"Ru": [2.42, 2.59, 2.6, 2.61, 2.62, 2.63, 2.73, 2.73, 2.75, 2.75, 2.86]}, "guest_Voronoi_volume_A3": 13.7, "largest_move_of_the_host_A": 0.04, "guest_Bader_charge_e": 0.91, "segregation_energy_eV": -0.14}}, {"form": "in place of Ru, 3.6 Å from the plane", "such_places_per_nm2": 4.81, "r²SCAN": {"site_without_the_guest": {"neighbours": "12 Ru at a mean 2.68 Å", "Voronoi_volume_A3": 13.5}, "guest_to_neighbours_A": {"Ru": [2.59, 2.65, 2.65, 2.65, 2.66, 2.66, 2.66, 2.66, 2.74, 2.78, 2.79, 2.81]}, "guest_Voronoi_volume_A3": 13.7, "largest_move_of_the_host_A": 0.05, "guest_Bader_charge_e": 0.93, "segregation_energy_eV": -0.11}}], "lowest_form": {"segregation_energy_eV": {"r²SCAN": -0.34, "PBEsol": -0.33, "RPBE": -0.3}, "agreement": "The methods agree on the sign. In r²SCAN, PBEsol and RPBE the boundary binds the guest. They span 0.04 eV, or 12% of the largest."}, "cohesion": {"method": "The cell is parted at the weakest cut that was found for the clean boundary (others may be as weak) by 13 Å of vacuum, with a dipole correction, and relaxed. The change in the work of separation is the guest's energy on the faces less that in its lowest form at the boundary (Rice and Wang's measure), so a positive one strengthens it and a negative one embrittles it. This is ideal brittle parting, with no plasticity, and it matters only as far as the guest gathers there. r²SCAN relaxed 4 of the potential's forms on the faces.", "lab_check": "This sort passed its lab check, of the sign of a guest's effect on cohesion in metals. Most of those measurements are loose, and the size of the change is unchecked.", "doubts": ["Some of these results are doubtful; see the notes after them."], "with_the_guest_in_its_lowest_form_on_or_just_under_either_face": {"form": "in place of Ru, 2.6 Å beneath the outermost plane of a face", "r²SCAN": {"site_without_the_guest": {"neighbours": "12 Ru at a mean 2.65 Å", "Voronoi_volume_A3": 13.2}, "guest_to_neighbours_A": {"Ru": [2.57, 2.62, 2.64, 2.64, 2.64, 2.64, 2.65, 2.65, 2.7, 2.73, 2.75, 2.75]}, "guest_Voronoi_volume_A3": 13.4, "largest_move_of_the_host_A": 0.03, "guest_Bader_charge_e": 0.98, "change_in_work_function_eV": -0.01, "segregation_energy_eV": -0.35}, "change_in_work_of_separation_eV_per_guest": {"r²SCAN": 0.0, "PBEsol": -0.06, "RPBE": -0.06}, "at_this_coverage": {"r²SCAN": {"J_m2": 0.0, "percent_of_the_clean_work": 0.0}}, "agreement": "In PBEsol and RPBE it lowers the work of separation of the boundary. In r²SCAN the value is within 0.05 eV of zero. They span 0.06 eV, or 100% of the largest."}, "with_the_guest_left_where_that_cut_finds_it": {"form": "in place of Ru, 0.2 Å beneath the outermost plane of a face", "r²SCAN": {"site_without_the_guest": {"neighbours": "7 Ru at a mean 2.63 Å"}, "guest_to_neighbours_A": {"Ru": [2.55, 2.55, 2.59, 2.59, 2.68, 2.68, 2.7]}, "largest_move_of_the_host_A": 0.05, "guest_Bader_charge_e": 0.65, "change_in_work_function_eV": -0.05, "segregation_energy_eV": 0.2}, "change_in_work_of_separation_eV_per_guest": {"r²SCAN": 0.55, "PBEsol": 0.35, "RPBE": 0.47}, "at_this_coverage": {"r²SCAN": {"J_m2": 0.11, "percent_of_the_clean_work": 2.1}}, "agreement": "The methods agree on the sign. In r²SCAN, PBEsol and RPBE it raises the work of this parting, which isn't the easiest. They span 0.20 eV, or 36% of the largest."}, "notes_on_the_results": {"doubts": ["In r²SCAN and RPBE, on the faces, the cell without the guest is magnetic, which may be an artefact."]}}, "structure": {"about": "The lowest form at the boundary, relaxed in r²SCAN, in Å, from the guest outwards. The boundary is normal to z.", "cell": [[8.525, 0.0, 0.0], [4.262, 9.75, 0.0], [0.0, 0.0, 23.99]], "atoms": "W 0.00 0.00 0.00; Ru -2.14 -1.45 -0.22; Ru 2.15 -1.45 -0.22; Ru 0.00 -1.84 -1.85; Ru 0.00 0.45 2.61; Ru -2.16 1.00 1.22; Ru 2.16 1.00 1.22; Ru 0.00 0.81 -2.58; Ru 0.00 2.69 -0.26; Ru -2.16 1.21 -1.18; Ru 0.00 -2.20 1.64; Ru 2.16 1.21 -1.18; Ru -2.13 -0.69 -2.93; Ru 2.13 -0.69 -2.93; Ru -2.13 -1.07 2.87; Ru 2.13 -1.07 2.87; Ru 4.26 0.04 -0.02; Ru -2.13 3.45 1.53; Ru 2.13 3.45 1.53; Ru 0.00 3.06 3.13; Ru -2.12 -3.90 0.09; Ru 2.12 -3.90 0.09; Ru -2.12 1.60 3.70; Ru 2.13 1.60 3.70; Ru 0.00 -1.08 -4.43; Ru -2.13 -3.28 -2.39; Ru 2.13 -3.28 -2.39; Ru 0.00 3.42 -3.09; Ru -2.12 3.79 -1.56; Ru 2.13 3.79 -1.56; Ru 0.00 -1.45 4.40; Ru 0.00 -4.46 -1.31; Ru -2.13 1.95 -3.68; Ru 2.13 1.95 -3.68; Ru -2.13 -3.66 2.48; Ru 2.14 -3.66 2.48; Ru -4.26 -1.83 -1.85; Ru 0.00 -4.84 1.33; Ru 4.26 0.44 2.63; Ru 4.26 2.69 -0.29; Ru -4.26 -2.18 1.65; Ru 4.26 0.81 -2.61; Ru 0.00 1.19 5.19; Ru 0.00 -3.70 -3.88; Ru 0.00 1.55 -5.17; Ru 0.00 -4.06 3.90; Ru -2.13 -0.32 5.52; Ru 2.13 -0.32 5.52; Ru 2.13 0.04 -5.53; Ru -2.13 0.04 -5.53; Ru -2.13 -2.57 -4.97; Ru 2.13 -2.57 -4.97; Ru 4.26 3.05 3.14; Ru -2.13 -2.91 4.98; Ru 2.13 -2.91 4.98; Ru -4.26 -1.09 -4.43; Ru 4.26 3.42 -3.09; Ru -4.26 -4.44 -1.31; Ru -4.26 -1.45 4.40; Ru -2.13 4.19 4.23; Ru 2.13 4.19 4.23; Ru -2.13 4.54 -4.21; Ru 2.13 4.54 -4.21; Ru -4.26 -4.82 1.32; Ru 4.26 1.19 5.19; Ru -4.26 -3.70 -3.88; Ru 0.00 3.80 5.73; Ru 4.26 1.55 -5.17; Ru -2.13 2.32 6.28; Ru 2.13 2.32 6.28; Ru 0.00 -0.36 -7.03; Ru -4.26 -4.05 3.90; Ru 0.00 -0.71 7.03; Ru 0.00 4.16 -5.72; Ru 0.00 -2.96 -6.49; Ru -2.13 2.68 -6.27; Ru 2.13 2.68 -6.27; Ru 0.00 -3.32 6.48; Ru 0.00 1.92 7.79; Ru 4.26 3.80 5.73; Ru 0.00 2.28 -7.76; Ru 2.13 -1.83 -7.60; Ru -2.13 -1.83 -7.60; Ru -2.13 -2.19 7.57; Ru 2.13 -2.19 7.57; Ru -4.26 -0.36 -7.03; Ru -4.26 -0.71 7.03; Ru 4.26 4.16 -5.72; Ru -4.26 -2.96 -6.49; Ru 2.13 0.42 8.12; Ru -2.13 0.42 8.12; Ru 2.13 -4.46 -6.81; Ru -2.13 -4.46 -6.81; Ru 2.13 0.77 -8.11; Ru -2.13 0.77 -8.11; Ru -4.26 -3.32 6.47; Ru -2.13 -4.83 6.83; Ru 2.13 -4.83 6.83; Ru 4.26 1.92 7.79; Ru 4.26 2.28 -7.77; Ru 0.00 -2.20 -9.13; Ru 0.00 -2.59 9.07; Ru 0.00 4.52 8.33; Ru 0.00 0.39 -9.52; Ru 0.00 0.00 9.61; Ru 0.00 4.87 -8.30; Ru -2.13 3.05 8.91; Ru 2.13 3.05 8.91; Ru 2.13 3.43 -8.86; Ru -2.13 3.43 -8.86; Ru -4.26 -2.20 -9.13; Ru 2.13 -3.71 -9.38; Ru -2.13 -3.71 -9.38; Ru -4.26 -2.59 9.07; Ru 4.26 4.52 8.33; Ru 4.26 0.39 -9.52; Ru 2.13 -4.10 9.41; Ru -2.13 -4.10 9.41; Ru 2.13 -1.44 10.17; Ru -2.13 -1.44 10.17; Ru 4.26 0.00 9.61; Ru 4.26 4.87 -8.30; Ru 2.13 -1.08 -10.36; Ru -2.13 -1.08 -10.36; Ru 0.00 2.68 10.44; Ru 0.00 3.05 -10.47; Ru 2.13 1.16 10.69; Ru -2.13 1.16 10.69; Ru 2.13 1.56 -10.67; Ru -2.13 1.56 -10.67; Ru 4.26 2.68 10.43; Ru 0.00 -4.26 -10.78; Ru 4.26 3.05 -10.47; Ru 0.00 -4.49 10.83; Ru 0.00 -1.83 11.78; Ru 0.00 0.61 -11.91; Ru -4.26 -4.26 -10.78; Ru 2.13 3.80 11.66; Ru -2.13 3.80 11.66; Ru -4.26 -4.49 10.83; Ru 2.13 -3.31 11.98; Ru -2.13 -3.31 11.98; Ru -4.26 -1.83 11.78; Ru 4.26 0.61 -11.91"}, "run_times": ["relaxations with the learned potential PET-MAD, which propose the guest's sites, 3 runs (96 to 144 atoms): 101 to 263 s each on 16 vCPUs (AMD EPYC, Intel Xeon).", "r²SCAN relaxation, 13 runs (96 to 144 atoms): 79 to 957 s each on 8 vCPUs (AMD EPYC, Intel Xeon).", "r²SCAN single point, with a search for lower electronic states, in the DFT code, 2 runs (96 atoms): 659 to 1,016 s each on 8 vCPUs (AMD EPYC).", "PBEsol stresses of the perfect crystal, for its lattice, in the DFT code (2 atoms): 13 s on 16 vCPUs (AMD EPYC).", "PBEsol single point, with a search for lower electronic states, in the DFT code, 2 runs (96 atoms): 295 to 507 s each on 8 vCPUs (AMD EPYC).", "RPBE stresses of the perfect crystal, for its lattice, in the DFT code (2 atoms): 13 s on 16 vCPUs (AMD EPYC).", "RPBE single point, with a search for lower electronic states, in the DFT code, 2 runs (96 atoms): 255 to 516 s each on 8 vCPUs (AMD EPYC).", "r²SCAN single point, with a search for lower electronic states, in the DFT code, 7 runs (144 atoms): 842 to 1,490 s each on 16 vCPUs (AMD EPYC, Intel Xeon).", "PBEsol single point, with a search for lower electronic states, in the DFT code (144 atoms): 892 s on 16 vCPUs (AMD EPYC).", "PBEsol single point, with a search for lower electronic states, in the DFT code, 4 runs (144 atoms): 25 to 36 s each on one H200.", "RPBE single point, with a search for lower electronic states, in the DFT code (144 atoms): 644 s on 16 vCPUs (AMD EPYC).", "RPBE single point, with a search for lower electronic states, in the DFT code, 4 runs (144 atoms): 23 to 81 s each on one H200.", "r²SCAN relaxation, 6 runs (144 atoms): 29 to 57 s each on one H200.", "r²SCAN relaxation, in which at least one calculation stopped for want of memory, 3 runs: 592 to 672 s each on 16 vCPUs (AMD EPYC).", "r²SCAN single point, with a search for lower electronic states, in the DFT code, 4 runs (144 atoms): 156 to 192 s each on one H200."]}